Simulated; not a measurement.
{"series": "Thermal ALD from Co(iPr-amd)2 and AlH3(N(CH3)3)", "what_changes": "the film or its face", "about": "These values are gathered from the members' own records, and the series may have further members that aren't given here. A pair of members is compared in the methods that have both. The methods disagree on it if two put it in opposite orders, each by more than any stated margin, and it's otherwise too close to tell if one is within that margin. Signs are counted likewise. A percentage is null where the mean size is within the margin. Agreement between methods doesn't show that they're right.", "quantities": [{"quantity": "the lowest temperature at which one dose of the precursor by itself leaves a C atom a nm² in broken ligands, in K", "methods_and_checks": ["Our own mean-field simulations of thermal ALD on one face of the film, every 25 °C from 50 to 650 °C, with rate constants from plane-wave DFT: rev-vdW-DF2's structures and vibrations, and each functional's single points. Doses are 10 Pa of the precursor for 2 s and 100 Pa of each co-reactant for 10 s. optB88-vdW is close kin to rev-vdW-DF2, and RPBE has no dispersion, which can give a molecule a false barrier to landing. The model has only the film's own surface and buries free carbon only where a quantity says so, so it can miss the decomposition that ends a real window. It assumes that by-products never return, so that an uphill cycle can run, that a dose of Si or B limits itself, and that just one layer of a compound film can react in a cycle, and mixes freely. It also assumes that H and a co-reactant's own species don't crowd the precursor's, though in DFT's layers they do. Many windows rest on that, so a note gives rev-vdW-DF2's value with shared crowding where it differs. Each cycle has its own list of steps, whose choice can change a carbon-bearing precursor's growth hundreds of times, and decide whether there is any. A full layer can jam, since a step's products need their whole size in it, which can give a false lack of growth. Growth can be very sensitive to those sizes: making one residue 7% smaller cut one cycle's a hundredfold, and giving fragments that differ only in H their own sizes, in place of one, moved some onsets by over 200 K, in several functionals alike. Growth counts as the film's where it's near its composition, the precursor doesn't go on depositing with its residues, and no one foreign solid stays favoured, with over one atom a nm² of its foreign elements on the face, through all the doses (in unlimited growth, the precursor's) of the last cycle, or of most of the last ones where they swing. One usually is after some dose, so a real film may be impure. Growth doesn't count as self-limited where a longer dose of the precursor, or of a co-reactant with Al or Zn, was found to raise the deposit steeply, to several layers. All four functionals put every checked deposition from a halide, a carbonyl or RuO4 too far uphill, by about half of its enthalpy's mean size, so a lack of growth, or etching, may be false even where they agree. This model missed our pass mark against published processes (70% of each outcome right, and temperatures within 50 K, better than guessing their median and 75% in order). So did an earlier version, whose cases guided its changes. It ran at its own doses, on flat faces, and is fitted to no case, but wasn't built blind to any. Growth counted, self-limited or not, at any temperature that the paper tried, unless one foreign solid stayed favoured. The figures are rev-vdW-DF2's. Its new cases are too few for a pass. Of 6 processes that grew the metal, it grew it in 3, but all of those are just old cases with one more dose. In 6 that grew an oxide or a nitride, it grew no metal, but nothing else either. For 7 precursors, its temperatures of decomposition were a mean 219 K from the published ones (42% of the absolute temperature; +162 K with its sign), or 120 K (23%; +40 K) if their carbon can become graphite, against 85 K for guessing their median. Many of the published ones are only upper bounds, and one is disputed. On the old cases, which are no test of the changes, it grew the metal in 19 of the 24 that did (RPBE in 4, and rev-vdW-DF2 in 2 if every adsorbate crowds every other), and wrongly in 3 of the 11 that didn't. It was off by 78 K (16%; +58 K) in 18 lowest reported temperatures of growth, against 47 K for guessing, and by 267 K (50%; +255 K) in 8 of decomposition, or 126 K (24%; +37 K) with graphite, against 86 K. Temperatures outside 50 to 650 °C count as those ends, and without graphite 9 of the 15 precursors didn't decompose below 650 °C. Most of the processes that grew the metal burn the ligands of Ru, Rh or Ir, and none confirms the model's growth from a chloride, or of a silicide or an aluminide. The model also missed our pass mark on published processes for Co, Cu, Ni, Pt, W and four nitrides, with no silicide or aluminide among them. They were listed beforehand, but the model was then changed after runs on closely related cycles, and a few weren't calculated. In rev-vdW-DF2 it grew the metal in 13 of 15 that did (7 if every adsorbate crowds every other, and 4 in RPBE), though two of those were only a Cu precursor's own decomposition. The count stayed at 13 until more of nitrogen's steps were added, which made it 14, but that came after these results had been seen, so the gain is no test. It grew the metal in just 2 of 12 more that had been set aside as poorer tests. It grew a conducting nitride in 2 of 10 that did, and only from 450 °C. Of 28 that gave an oxide, another nitride or nothing, it wrongly grew the conductor in 11 (4 with that crowding), and nothing in 14. With O₂ or O₃ as the only co-reactant, all 12 processes of Co, Cu, Ni and W really gave oxides, but it gave the metal in 7. It was off by a mean 122 K (23% of the absolute temperature; +89 K with its sign) in 11 lowest reported temperatures of growth, most of all on the nitrides, against 79 K for guessing their median. In 11 temperatures of decomposition, many only bounds and none on Cu or Ni, it was off by 264 K (51%; +264 K), or 135 K (26%; +84 K) with graphite, against 66 K. Those figures count as 650 °C the 2 that didn't grow below that, and the 7 that didn't decompose (1 with graphite)."], "members": [{"member": "Co(0001)", "note": "None up to 923 K in RPBE. Perhaps lower in rev-vdW-DF2, r²SCAN+rVV10 and optB88-vdW. As the precursor lands, a ligand already lets go of much of its hold on the metal, so its binding includes that, and its first barriers aren't those of the whole molecule. Whether a search finds such a form is partly chance, and can make similar precursors' binding differ by over 2 eV. The precursor's carbon has no sink in the model's main runs, so any that stays shuts the face, and limits the growth by assumption. A lack of deposition by the precursor alone, or a window's upper end, is therefore no sign that it's stable. In the other limit, if its carbon can also become graphite with no barrier, which may be too easy, the precursor alone first goes on depositing at 375 °C in rev-vdW-DF2. Only bare C atoms and chains become graphite, so any other fragments can jam the face, and delay that by over 100 K. Each functional takes free Co(iPr-amd)2 at its own lowest spin, with 1 unpaired electron in rev-vdW-DF2, but 3 in r²SCAN+rVV10 and 3 in RPBE. On the face they all began from rev-vdW-DF2's spin, so one that favours another may bind it too weakly, by up to several tenths of an eV. Near or below the simulated amounts of C*, DFT's layers rebuild the face or react, so their saturation is unsure, and a real face may go on reacting.", "rev-vdW-DF2": 323.0, "r²SCAN+rVV10": 323.0, "optB88-vdW": 323.0}, {"member": "CoAl(110)", "note": "None up to 923 K in RPBE. Perhaps lower in rev-vdW-DF2, r²SCAN+rVV10 and optB88-vdW. As the precursor lands, a ligand already lets go of much of its hold on the metal, so its binding includes that, and its first barriers aren't those of the whole molecule. Whether a search finds such a form is partly chance, and can make similar precursors' binding differ by over 2 eV. The precursor's carbon has no sink in the model's main runs, so any that stays shuts the face, and limits the growth by assumption. A lack of deposition by the precursor alone, or a window's upper end, is therefore no sign that it's stable. In the other limit, if its carbon can also become graphite with no barrier, which may be too easy, the precursor alone first goes on depositing at 475 °C in rev-vdW-DF2. Only bare C atoms and chains become graphite, so any other fragments can jam the face, and delay that by over 100 K. Each functional takes free Co(iPr-amd)2 at its own lowest spin, with 1 unpaired electron in rev-vdW-DF2, but 3 in r²SCAN+rVV10 and 3 in RPBE. On the face they all began from rev-vdW-DF2's spin, so one that favours another may bind it too weakly, by up to several tenths of an eV.", "rev-vdW-DF2": 323.0, "r²SCAN+rVV10": 323.0, "optB88-vdW": 323.0}], "agreement": {"margin": 25.0, "all methods": {"on_each_member's_sign": {"agree": 2, "disagree": 0}, "on_each_pair's_order": {"agree": 0, "disagree": 0, "too_close_to_tell": 1}}, "r²SCAN+rVV10 against rev-vdW-DF2": {"on_each_member's_sign": {"agree": 2, "disagree": 0}, "on_each_pair's_order": {"agree": 0, "disagree": 0, "too_close_to_tell": 1}, "mean_difference": 0.0, "mean_absolute_difference_as_percent_of_the_mean_size": 0.0, "mean_absolute_difference_in_changes_between_members_as_percent_of_their_mean_size": null}, "optB88-vdW against rev-vdW-DF2": {"on_each_member's_sign": {"agree": 2, "disagree": 0}, "on_each_pair's_order": {"agree": 0, "disagree": 0, "too_close_to_tell": 1}, "mean_difference": 0.0, "mean_absolute_difference_as_percent_of_the_mean_size": 0.0, "mean_absolute_difference_in_changes_between_members_as_percent_of_their_mean_size": null}}}, {"quantity": "the lowest temperature at which the precursor by itself goes on depositing if its carbon can also become graphite with no barrier, in K", "methods_and_checks": ["Our own mean-field simulations of thermal ALD on one face of the film, every 25 °C from 50 to 650 °C, with rate constants from plane-wave DFT: rev-vdW-DF2's structures and vibrations, and each functional's single points. Doses are 10 Pa of the precursor for 2 s and 100 Pa of each co-reactant for 10 s. optB88-vdW is close kin to rev-vdW-DF2, and RPBE has no dispersion, which can give a molecule a false barrier to landing. The model has only the film's own surface and buries free carbon only where a quantity says so, so it can miss the decomposition that ends a real window. It assumes that by-products never return, so that an uphill cycle can run, that a dose of Si or B limits itself, and that just one layer of a compound film can react in a cycle, and mixes freely. It also assumes that H and a co-reactant's own species don't crowd the precursor's, though in DFT's layers they do. Many windows rest on that, so a note gives rev-vdW-DF2's value with shared crowding where it differs. Each cycle has its own list of steps, whose choice can change a carbon-bearing precursor's growth hundreds of times, and decide whether there is any. A full layer can jam, since a step's products need their whole size in it, which can give a false lack of growth. Growth can be very sensitive to those sizes: making one residue 7% smaller cut one cycle's a hundredfold, and giving fragments that differ only in H their own sizes, in place of one, moved some onsets by over 200 K, in several functionals alike. Growth counts as the film's where it's near its composition, the precursor doesn't go on depositing with its residues, and no one foreign solid stays favoured, with over one atom a nm² of its foreign elements on the face, through all the doses (in unlimited growth, the precursor's) of the last cycle, or of most of the last ones where they swing. One usually is after some dose, so a real film may be impure. Growth doesn't count as self-limited where a longer dose of the precursor, or of a co-reactant with Al or Zn, was found to raise the deposit steeply, to several layers. All four functionals put every checked deposition from a halide, a carbonyl or RuO4 too far uphill, by about half of its enthalpy's mean size, so a lack of growth, or etching, may be false even where they agree. This model missed our pass mark against published processes (70% of each outcome right, and temperatures within 50 K, better than guessing their median and 75% in order). So did an earlier version, whose cases guided its changes. It ran at its own doses, on flat faces, and is fitted to no case, but wasn't built blind to any. Growth counted, self-limited or not, at any temperature that the paper tried, unless one foreign solid stayed favoured. The figures are rev-vdW-DF2's. Its new cases are too few for a pass. Of 6 processes that grew the metal, it grew it in 3, but all of those are just old cases with one more dose. In 6 that grew an oxide or a nitride, it grew no metal, but nothing else either. For 7 precursors, its temperatures of decomposition were a mean 219 K from the published ones (42% of the absolute temperature; +162 K with its sign), or 120 K (23%; +40 K) if their carbon can become graphite, against 85 K for guessing their median. Many of the published ones are only upper bounds, and one is disputed. On the old cases, which are no test of the changes, it grew the metal in 19 of the 24 that did (RPBE in 4, and rev-vdW-DF2 in 2 if every adsorbate crowds every other), and wrongly in 3 of the 11 that didn't. It was off by 78 K (16%; +58 K) in 18 lowest reported temperatures of growth, against 47 K for guessing, and by 267 K (50%; +255 K) in 8 of decomposition, or 126 K (24%; +37 K) with graphite, against 86 K. Temperatures outside 50 to 650 °C count as those ends, and without graphite 9 of the 15 precursors didn't decompose below 650 °C. Most of the processes that grew the metal burn the ligands of Ru, Rh or Ir, and none confirms the model's growth from a chloride, or of a silicide or an aluminide. The model also missed our pass mark on published processes for Co, Cu, Ni, Pt, W and four nitrides, with no silicide or aluminide among them. They were listed beforehand, but the model was then changed after runs on closely related cycles, and a few weren't calculated. In rev-vdW-DF2 it grew the metal in 13 of 15 that did (7 if every adsorbate crowds every other, and 4 in RPBE), though two of those were only a Cu precursor's own decomposition. The count stayed at 13 until more of nitrogen's steps were added, which made it 14, but that came after these results had been seen, so the gain is no test. It grew the metal in just 2 of 12 more that had been set aside as poorer tests. It grew a conducting nitride in 2 of 10 that did, and only from 450 °C. Of 28 that gave an oxide, another nitride or nothing, it wrongly grew the conductor in 11 (4 with that crowding), and nothing in 14. With O₂ or O₃ as the only co-reactant, all 12 processes of Co, Cu, Ni and W really gave oxides, but it gave the metal in 7. It was off by a mean 122 K (23% of the absolute temperature; +89 K with its sign) in 11 lowest reported temperatures of growth, most of all on the nitrides, against 79 K for guessing their median. In 11 temperatures of decomposition, many only bounds and none on Cu or Ni, it was off by 264 K (51%; +264 K), or 135 K (26%; +84 K) with graphite, against 66 K. Those figures count as 650 °C the 2 that didn't grow below that, and the 7 that didn't decompose (1 with graphite)."], "members": [{"member": "Co(0001)", "note": "No temperature can be given in RPBE. As the precursor lands, a ligand already lets go of much of its hold on the metal, so its binding includes that, and its first barriers aren't those of the whole molecule. Whether a search finds such a form is partly chance, and can make similar precursors' binding differ by over 2 eV. The precursor's carbon has no sink in the model's main runs, so any that stays shuts the face, and limits the growth by assumption. A lack of deposition by the precursor alone, or a window's upper end, is therefore no sign that it's stable. In the other limit, if its carbon can also become graphite with no barrier, which may be too easy, the precursor alone first goes on depositing at 375 °C in rev-vdW-DF2. Only bare C atoms and chains become graphite, so any other fragments can jam the face, and delay that by over 100 K. Each functional takes free Co(iPr-amd)2 at its own lowest spin, with 1 unpaired electron in rev-vdW-DF2, but 3 in r²SCAN+rVV10 and 3 in RPBE. On the face they all began from rev-vdW-DF2's spin, so one that favours another may bind it too weakly, by up to several tenths of an eV. Near or below the simulated amounts of C*, DFT's layers rebuild the face or react, so their saturation is unsure, and a real face may go on reacting.", "rev-vdW-DF2": 648.0, "r²SCAN+rVV10": 473.0, "optB88-vdW": 648.0}, {"member": "CoAl(110)", "note": "No temperature can be given in r²SCAN+rVV10 and RPBE. As the precursor lands, a ligand already lets go of much of its hold on the metal, so its binding includes that, and its first barriers aren't those of the whole molecule. Whether a search finds such a form is partly chance, and can make similar precursors' binding differ by over 2 eV. The precursor's carbon has no sink in the model's main runs, so any that stays shuts the face, and limits the growth by assumption. A lack of deposition by the precursor alone, or a window's upper end, is therefore no sign that it's stable. In the other limit, if its carbon can also become graphite with no barrier, which may be too easy, the precursor alone first goes on depositing at 475 °C in rev-vdW-DF2. Only bare C atoms and chains become graphite, so any other fragments can jam the face, and delay that by over 100 K. Each functional takes free Co(iPr-amd)2 at its own lowest spin, with 1 unpaired electron in rev-vdW-DF2, but 3 in r²SCAN+rVV10 and 3 in RPBE. On the face they all began from rev-vdW-DF2's spin, so one that favours another may bind it too weakly, by up to several tenths of an eV.", "rev-vdW-DF2": 748.0, "optB88-vdW": 723.0}], "agreement": {"margin": 25.0, "all methods": {"on_each_member's_sign": {"agree": 2, "disagree": 0}, "on_each_pair's_order": {"agree": 1, "disagree": 0}}, "optB88-vdW against rev-vdW-DF2": {"on_each_member's_sign": {"agree": 2, "disagree": 0}, "on_each_pair's_order": {"agree": 1, "disagree": 0}, "mean_difference": -12.5, "mean_absolute_difference_as_percent_of_the_mean_size": 1.8, "mean_absolute_difference_in_changes_between_members_as_percent_of_their_mean_size": 25.0}}}, {"quantity": "the width of the film's window of self-limited growth up to 400 °C, in K (25 for each temperature in it)", "methods_and_checks": ["Our own mean-field simulations of thermal ALD on one face of the film, every 25 °C from 50 to 650 °C, with rate constants from plane-wave DFT: rev-vdW-DF2's structures and vibrations, and each functional's single points. Doses are 10 Pa of the precursor for 2 s and 100 Pa of each co-reactant for 10 s. optB88-vdW is close kin to rev-vdW-DF2, and RPBE has no dispersion, which can give a molecule a false barrier to landing. The model has only the film's own surface and buries free carbon only where a quantity says so, so it can miss the decomposition that ends a real window. It assumes that by-products never return, so that an uphill cycle can run, that a dose of Si or B limits itself, and that just one layer of a compound film can react in a cycle, and mixes freely. It also assumes that H and a co-reactant's own species don't crowd the precursor's, though in DFT's layers they do. Many windows rest on that, so a note gives rev-vdW-DF2's value with shared crowding where it differs. Each cycle has its own list of steps, whose choice can change a carbon-bearing precursor's growth hundreds of times, and decide whether there is any. A full layer can jam, since a step's products need their whole size in it, which can give a false lack of growth. Growth can be very sensitive to those sizes: making one residue 7% smaller cut one cycle's a hundredfold, and giving fragments that differ only in H their own sizes, in place of one, moved some onsets by over 200 K, in several functionals alike. Growth counts as the film's where it's near its composition, the precursor doesn't go on depositing with its residues, and no one foreign solid stays favoured, with over one atom a nm² of its foreign elements on the face, through all the doses (in unlimited growth, the precursor's) of the last cycle, or of most of the last ones where they swing. One usually is after some dose, so a real film may be impure. Growth doesn't count as self-limited where a longer dose of the precursor, or of a co-reactant with Al or Zn, was found to raise the deposit steeply, to several layers. All four functionals put every checked deposition from a halide, a carbonyl or RuO4 too far uphill, by about half of its enthalpy's mean size, so a lack of growth, or etching, may be false even where they agree. This model missed our pass mark against published processes (70% of each outcome right, and temperatures within 50 K, better than guessing their median and 75% in order). So did an earlier version, whose cases guided its changes. It ran at its own doses, on flat faces, and is fitted to no case, but wasn't built blind to any. Growth counted, self-limited or not, at any temperature that the paper tried, unless one foreign solid stayed favoured. The figures are rev-vdW-DF2's. Its new cases are too few for a pass. Of 6 processes that grew the metal, it grew it in 3, but all of those are just old cases with one more dose. In 6 that grew an oxide or a nitride, it grew no metal, but nothing else either. For 7 precursors, its temperatures of decomposition were a mean 219 K from the published ones (42% of the absolute temperature; +162 K with its sign), or 120 K (23%; +40 K) if their carbon can become graphite, against 85 K for guessing their median. Many of the published ones are only upper bounds, and one is disputed. On the old cases, which are no test of the changes, it grew the metal in 19 of the 24 that did (RPBE in 4, and rev-vdW-DF2 in 2 if every adsorbate crowds every other), and wrongly in 3 of the 11 that didn't. It was off by 78 K (16%; +58 K) in 18 lowest reported temperatures of growth, against 47 K for guessing, and by 267 K (50%; +255 K) in 8 of decomposition, or 126 K (24%; +37 K) with graphite, against 86 K. Temperatures outside 50 to 650 °C count as those ends, and without graphite 9 of the 15 precursors didn't decompose below 650 °C. Most of the processes that grew the metal burn the ligands of Ru, Rh or Ir, and none confirms the model's growth from a chloride, or of a silicide or an aluminide. The model also missed our pass mark on published processes for Co, Cu, Ni, Pt, W and four nitrides, with no silicide or aluminide among them. They were listed beforehand, but the model was then changed after runs on closely related cycles, and a few weren't calculated. In rev-vdW-DF2 it grew the metal in 13 of 15 that did (7 if every adsorbate crowds every other, and 4 in RPBE), though two of those were only a Cu precursor's own decomposition. The count stayed at 13 until more of nitrogen's steps were added, which made it 14, but that came after these results had been seen, so the gain is no test. It grew the metal in just 2 of 12 more that had been set aside as poorer tests. It grew a conducting nitride in 2 of 10 that did, and only from 450 °C. Of 28 that gave an oxide, another nitride or nothing, it wrongly grew the conductor in 11 (4 with that crowding), and nothing in 14. With O₂ or O₃ as the only co-reactant, all 12 processes of Co, Cu, Ni and W really gave oxides, but it gave the metal in 7. It was off by a mean 122 K (23% of the absolute temperature; +89 K with its sign) in 11 lowest reported temperatures of growth, most of all on the nitrides, against 79 K for guessing their median. In 11 temperatures of decomposition, many only bounds and none on Cu or Ni, it was off by 264 K (51%; +264 K), or 135 K (26%; +84 K) with graphite, against 66 K. Those figures count as 650 °C the 2 that didn't grow below that, and the 7 that didn't decompose (1 with graphite)."], "members": [{"member": "Co(0001)", "note": "As the precursor lands, a ligand already lets go of much of its hold on the metal, so its binding includes that, and its first barriers aren't those of the whole molecule. Whether a search finds such a form is partly chance, and can make similar precursors' binding differ by over 2 eV. The precursor's carbon has no sink in the model's main runs, so any that stays shuts the face, and limits the growth by assumption. A lack of deposition by the precursor alone, or a window's upper end, is therefore no sign that it's stable. In the other limit, if its carbon can also become graphite with no barrier, which may be too easy, the precursor alone first goes on depositing at 375 °C in rev-vdW-DF2. Only bare C atoms and chains become graphite, so any other fragments can jam the face, and delay that by over 100 K. Each functional takes free Co(iPr-amd)2 at its own lowest spin, with 1 unpaired electron in rev-vdW-DF2, but 3 in r²SCAN+rVV10 and 3 in RPBE. On the face they all began from rev-vdW-DF2's spin, so one that favours another may bind it too weakly, by up to several tenths of an eV. Near or below the simulated amounts of C*, DFT's layers rebuild the face or react, so their saturation is unsure, and a real face may go on reacting.", "rev-vdW-DF2": 0.0, "r²SCAN+rVV10": 0.0, "optB88-vdW": 0.0, "RPBE": 0.0}, {"member": "CoAl(110)", "note": "As the precursor lands, a ligand already lets go of much of its hold on the metal, so its binding includes that, and its first barriers aren't those of the whole molecule. Whether a search finds such a form is partly chance, and can make similar precursors' binding differ by over 2 eV. The precursor's carbon has no sink in the model's main runs, so any that stays shuts the face, and limits the growth by assumption. A lack of deposition by the precursor alone, or a window's upper end, is therefore no sign that it's stable. In the other limit, if its carbon can also become graphite with no barrier, which may be too easy, the precursor alone first goes on depositing at 475 °C in rev-vdW-DF2. Only bare C atoms and chains become graphite, so any other fragments can jam the face, and delay that by over 100 K. Each functional takes free Co(iPr-amd)2 at its own lowest spin, with 1 unpaired electron in rev-vdW-DF2, but 3 in r²SCAN+rVV10 and 3 in RPBE. On the face they all began from rev-vdW-DF2's spin, so one that favours another may bind it too weakly, by up to several tenths of an eV.", "rev-vdW-DF2": 0.0, "r²SCAN+rVV10": 0.0, "optB88-vdW": 0.0, "RPBE": 0.0}], "agreement": {"margin": 25.0, "all methods but RPBE": {"on_each_member's_sign": {"agree": 0, "disagree": 0, "too_close_to_tell": 2}, "on_each_pair's_order": {"agree": 0, "disagree": 0, "too_close_to_tell": 1}}, "all methods": {"on_each_member's_sign": {"agree": 0, "disagree": 0, "too_close_to_tell": 2}, "on_each_pair's_order": {"agree": 0, "disagree": 0, "too_close_to_tell": 1}}, "r²SCAN+rVV10 against rev-vdW-DF2": {"on_each_member's_sign": {"agree": 0, "disagree": 0, "too_close_to_tell": 2}, "on_each_pair's_order": {"agree": 0, "disagree": 0, "too_close_to_tell": 1}, "mean_difference": 0.0, "mean_absolute_difference_as_percent_of_the_mean_size": null, "mean_absolute_difference_in_changes_between_members_as_percent_of_their_mean_size": null}, "optB88-vdW against rev-vdW-DF2": {"on_each_member's_sign": {"agree": 0, "disagree": 0, "too_close_to_tell": 2}, "on_each_pair's_order": {"agree": 0, "disagree": 0, "too_close_to_tell": 1}, "mean_difference": 0.0, "mean_absolute_difference_as_percent_of_the_mean_size": null, "mean_absolute_difference_in_changes_between_members_as_percent_of_their_mean_size": null}, "RPBE against rev-vdW-DF2": {"on_each_member's_sign": {"agree": 0, "disagree": 0, "too_close_to_tell": 2}, "on_each_pair's_order": {"agree": 0, "disagree": 0, "too_close_to_tell": 1}, "mean_difference": 0.0, "mean_absolute_difference_as_percent_of_the_mean_size": null, "mean_absolute_difference_in_changes_between_members_as_percent_of_their_mean_size": null}}}]}